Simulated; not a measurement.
{"subject": "Segregation of Ag to the Σ7 (321)[-111] symmetric tilt boundary of Cu (fcc)", "series": ["Guests at the Σ7 (321)[-111] symmetric tilt boundary of Cu (fcc), in which the guest changes", "Ag at the grain boundaries of Cu (fcc), in which the boundary changes", "Ag at the Σ7 (321)[-111] symmetric tilt boundary of fcc metals, in which the host changes"], "method": "Plane-wave PAW r²SCAN, at a cutoff of 450 eV, with no spin–orbit coupling, zero-point energy or entropy. The periodic cell has 200 sites and one guest for every 0.96 nm² of the boundary, 9.1 Å from its images. Its size is fixed, and its second boundary, whose atoms are held, is 12.2 Å away. The learned potential PET-MAD proposed forms at the boundary from 30 starts. r²SCAN relaxed 7 of those forms, mostly the likeliest to be lowest. The perfect crystal, in a cell of 108 sites, was searched likewise. The starts had the guest both on sites and in holes, and an atom that it replaces goes to the perfect crystal. A guest beside a vacancy wasn't tried, and a large one may lie lower there. Relaxations ran to 0.015 eV/Å, looser than the program's default, on 4 k-points with a Gaussian smearing of 0.25 eV. Each energy is a single point on 26 k-points, at a smearing of 0.15 eV, with a search for lower electronic states, extrapolated to no smearing. In those the program solves a few k-points and interpolates to the rest, which isn't its default, and the search's trials take a coarser mesh. The other cells' meshes are about as dense. The other methods are such single points on r²SCAN's lowest structures, scaled to their own volume of Cu: PBEsol (360 eV, lengths × 0.9964) and RPBE (360 eV, lengths × 1.0269). Neighbours are an element's atoms up to 1.25 times as far as its nearest. A segregation energy is a form's energy less that of the guest's lowest form in the perfect crystal, so a negative one means that the boundary binds it. Whether the guest would dissolve or precipitate isn't tested.", "known_errors": "In our tests on 14 cases in metals, twice the area moved the lowest segregation energy by 0.04 eV on average (6% of the mean size, and at most 0.20 eV), and the change in the work of separation by 0.05 eV on average (5% of the mean size, and at most 0.39 eV). Harder searches on other potentials found a form over 0.05 eV lower, in the bulk or at the boundary, in none of 40 random cases, and on the faces in 1 of 40.", "lab_check": "This sort missed its lab check, of segregation energies in metals. Differences between guests' enthalpies in one metal were off by 0.43 eV, or 139% of their measured size. The median of three of our higher-energy boundaries stood for a polycrystal. Ours is the lowest site's energy at 0 K, while a measurement is made hot, and averages over many sites.", "clean_boundary": {"method": "r²SCAN", "crystal": "fcc", "sigma": 7, "disorientation_deg": 38.21, "energy_J_m2": 0.951, "excess_volume_A": 0.25, "work_of_separation_J_m2": 2.79, "roomiest_hole_radius_A": 1.97, "roomiest_hole_radius_in_the_bulk_A": 1.79, "repeat_in_coincidence_cells": 1, "found_by": "A search of 1,609 trials on interatomic potentials, ranked by the learned PET-MAD, varied the grains' slide, the boundary's number of atoms and its repeat, at the crystal's composition. r²SCAN relaxed the lowest candidates, and this is the lowest of those that ended soundly, or the simplest that ties with it."}, "in_the_perfect_crystal": [{"form": "in place of Cu", "r²SCAN": {"site_without_the_guest": {"neighbours": "12 Cu at a mean 2.53 Å", "Voronoi_volume_A3": 11.4}, "guest_to_neighbours_A": {"Cu": [2.59, 2.59, 2.59, 2.59, 2.59, 2.59, 2.59, 2.59, 2.59, 2.59, 2.59, 2.59]}, "guest_Voronoi_volume_A3": 12.3, "largest_move_of_the_host_A": 0.06, "guest_Bader_charge_e": -0.17}}], "at_the_boundary": [{"form": "in place of Cu, 0.8 Å from the plane (the roomiest site)", "such_places_per_nm2": 4.18, "r²SCAN": {"site_without_the_guest": {"neighbours": "12 Cu at a mean 2.64 Å", "Voronoi_volume_A3": 13.2}, "guest_to_neighbours_A": {"Cu": [2.57, 2.63, 2.64, 2.64, 2.65, 2.65, 2.68, 2.71, 2.75, 2.86, 2.92, 2.93, 3.08]}, "guest_Voronoi_volume_A3": 14.2, "largest_move_of_the_host_A": 0.15, "guest_Bader_charge_e": -0.07, "segregation_energy_eV": -0.56}}, {"form": "in place of Cu, 0.5 Å from the plane", "such_places_per_nm2": 4.18, "r²SCAN": {"site_without_the_guest": {"neighbours": "12 Cu at a mean 2.59 Å", "Voronoi_volume_A3": 12.3}, "guest_to_neighbours_A": {"Cu": [2.54, 2.55, 2.56, 2.64, 2.64, 2.67, 2.67, 2.68, 2.69, 2.7, 2.72, 2.83]}, "guest_Voronoi_volume_A3": 13.4, "largest_move_of_the_host_A": 0.16, "guest_Bader_charge_e": -0.15, "segregation_energy_eV": -0.31}}, {"form": "in place of Cu, 1.8 Å from the plane", "such_places_per_nm2": 4.18, "r²SCAN": {"site_without_the_guest": {"neighbours": "12 Cu at a mean 2.59 Å", "Voronoi_volume_A3": 12.4}, "guest_to_neighbours_A": {"Cu": [2.55, 2.56, 2.57, 2.59, 2.63, 2.64, 2.67, 2.68, 2.69, 2.75, 2.76, 2.79, 3.09]}, "guest_Voronoi_volume_A3": 13.3, "largest_move_of_the_host_A": 0.11, "guest_Bader_charge_e": -0.13, "segregation_energy_eV": -0.31}}, {"form": "in place of Cu, 1.1 Å from the plane", "such_places_per_nm2": 4.18, "r²SCAN": {"site_without_the_guest": {"neighbours": "11 Cu at a mean 2.56 Å", "Voronoi_volume_A3": 12.2}, "guest_to_neighbours_A": {"Cu": [2.47, 2.52, 2.57, 2.58, 2.63, 2.64, 2.65, 2.77, 2.83, 2.85, 2.92, 2.98]}, "guest_Voronoi_volume_A3": 13.8, "largest_move_of_the_host_A": 0.28, "guest_Bader_charge_e": -0.1, "segregation_energy_eV": -0.28}}, {"form": "in place of Cu, 2.1 Å from the plane", "such_places_per_nm2": 4.18, "r²SCAN": {"site_without_the_guest": {"neighbours": "11 Cu at a mean 2.52 Å", "Voronoi_volume_A3": 11.9}, "guest_off_that_site_A": 0.33, "guest_to_neighbours_A": {"Cu": [2.49, 2.52, 2.59, 2.6, 2.61, 2.63, 2.66, 2.71, 2.77, 2.79, 2.88, 2.95]}, "guest_Voronoi_volume_A3": 13.6, "largest_move_of_the_host_A": 0.69, "guest_Bader_charge_e": -0.11, "segregation_energy_eV": -0.16}}, {"form": "in place of Cu, 3.0 Å from the plane", "such_places_per_nm2": 4.18, "r²SCAN": {"site_without_the_guest": {"neighbours": "12 Cu at a mean 2.55 Å", "Voronoi_volume_A3": 11.7}, "guest_to_neighbours_A": {"Cu": [2.52, 2.54, 2.57, 2.59, 2.61, 2.64, 2.64, 2.65, 2.66, 2.69, 2.71, 2.81, 3.15]}, "guest_Voronoi_volume_A3": 12.8, "largest_move_of_the_host_A": 0.21, "guest_Bader_charge_e": -0.14, "segregation_energy_eV": -0.16}}, {"form": "in place of Cu, 0.4 Å from the plane (the tightest site)", "such_places_per_nm2": 4.18, "r²SCAN": {"site_without_the_guest": {"neighbours": "10 Cu at a mean 2.47 Å", "Voronoi_volume_A3": 11.3}, "guest_to_neighbours_A": {"Cu": [2.42, 2.47, 2.48, 2.51, 2.53, 2.54, 2.56, 2.59, 2.71, 2.79]}, "guest_Voronoi_volume_A3": 12.8, "largest_move_of_the_host_A": 0.15, "guest_Bader_charge_e": -0.21, "segregation_energy_eV": 0.1}}], "lowest_form": {"segregation_energy_eV": {"r²SCAN": -0.56, "PBEsol": -0.54, "RPBE": -0.47}, "agreement": "The methods agree on the sign. In r²SCAN, PBEsol and RPBE the boundary binds the guest. They span 0.09 eV, or 16% of the largest."}, "cohesion": {"method": "The cell is parted at the weakest cut that was found for the clean boundary (others may be as weak) by 13 Å of vacuum, with a dipole correction, and relaxed. The change in the work of separation is the guest's energy on the faces less that in its lowest form at the boundary (Rice and Wang's measure), so a positive one strengthens it and a negative one embrittles it. This is ideal brittle parting, with no plasticity, and it matters only as far as the guest gathers there. r²SCAN relaxed 4 of the potential's forms on the faces.", "lab_check": "This sort passed its lab check, of the sign of a guest's effect on cohesion in metals. Most of those measurements are loose, and the size of the change is unchecked.", "with_the_guest_in_its_lowest_form_on_or_just_under_either_face": {"form": "in place of Cu, 0.3 Å beyond the outermost plane of a face", "r²SCAN": {"site_without_the_guest": {"neighbours": "6 Cu at a mean 2.45 Å"}, "guest_off_that_site_A": 0.31, "guest_to_neighbours_A": {"Cu": [2.6, 2.62, 2.65, 2.65, 2.65, 2.66]}, "largest_move_of_the_host_A": 0.07, "guest_Bader_charge_e": -0.05, "change_in_work_function_eV": -0.08, "segregation_energy_eV": -0.84}, "change_in_work_of_separation_eV_per_guest": {"r²SCAN": -0.28, "PBEsol": -0.22, "RPBE": -0.28}, "at_this_coverage": {"r²SCAN": {"J_m2": -0.05, "percent_of_the_clean_work": -1.7}}, "agreement": "The methods agree on the sign. In r²SCAN, PBEsol and RPBE it lowers the work of separation of the boundary. They span 0.06 eV, or 21% of the largest."}, "with_the_guest_left_where_that_cut_finds_it": {"form": "in place of Cu, 0.4 Å beneath the outermost plane of a face, though open to the vacuum", "r²SCAN": {"site_without_the_guest": {"neighbours": "9 Cu at a mean 2.51 Å"}, "guest_off_that_site_A": 0.4, "guest_to_neighbours_A": {"Cu": [2.58, 2.58, 2.6, 2.61, 2.61, 2.63, 2.84, 2.85, 2.86]}, "largest_move_of_the_host_A": 0.1, "guest_Bader_charge_e": -0.1, "change_in_work_function_eV": -0.01, "segregation_energy_eV": -0.58}, "change_in_work_of_separation_eV_per_guest": {"r²SCAN": -0.02, "PBEsol": 0.0, "RPBE": -0.03}, "at_this_coverage": {"r²SCAN": {"J_m2": 0.0, "percent_of_the_clean_work": -0.1}}, "agreement": "In r²SCAN, PBEsol and RPBE the value is within 0.05 eV of zero."}}, "structure": {"about": "The lowest form at the boundary, relaxed in r²SCAN, in Å, from the guest outwards. The boundary is normal to z.", "cell": [[8.258, -3.862, 0.0], [8.258, 7.724, 0.0], [0.0, 0.0, 24.392]], "atoms": "Ag 0.00 0.00 0.00; Cu -2.26 -1.19 0.24; Cu -2.28 1.31 0.17; Cu 1.68 0.94 1.80; Cu 1.99 0.98 -1.44; Cu -0.12 2.44 -1.02; Cu -0.19 -2.64 0.18; Cu 1.96 -1.51 -1.02; Cu 1.76 -1.54 1.36; Cu -0.34 2.37 1.35; Cu -0.13 -1.71 -2.29; Cu -0.10 0.74 -2.82; Cu -2.17 -0.31 -1.94; Cu -0.44 -1.67 2.55; Cu -0.43 0.76 3.17; Cu 1.98 2.68 0.25; Cu -2.49 -0.28 2.35; Cu -2.19 2.16 -2.27; Cu -2.19 -2.90 -1.41; Cu 1.95 -0.64 -3.34; Cu 1.60 -0.64 3.69; Cu 4.02 -1.14 0.25; Cu 3.98 1.29 0.15; Cu -2.51 2.20 2.55; Cu -2.50 -2.98 1.74; Cu -2.06 3.86 -0.10; Cu 3.71 -0.27 2.36; Cu 4.04 -0.31 -1.94; Cu 1.98 3.56 -1.93; Cu -4.25 0.95 -1.39; Cu 1.63 3.59 2.35; Cu -0.10 -4.16 -1.93; Cu 1.97 1.85 -3.79; Cu 1.96 -3.14 -2.82; Cu -0.11 3.23 -3.35; Cu -4.30 -1.50 -1.02; Cu 1.63 -3.12 3.18; Cu -0.44 -4.14 2.35; Cu -2.16 -2.01 -3.79; Cu -2.16 0.49 -4.27; Cu 1.63 1.86 4.13; Cu -0.10 -0.90 -4.73; Cu -0.46 3.22 3.69; Cu -4.49 -1.54 1.34; Cu -4.54 0.88 1.70; Cu 3.70 2.22 2.55; Cu -0.11 4.84 -1.42; Cu -0.08 -5.05 0.26; Cu -0.44 4.76 1.74; Cu 4.01 2.17 -2.29; Cu -0.46 -0.89 5.06; Cu -2.50 -2.01 4.11; Cu -2.51 0.52 4.63; Cu -4.24 -0.64 -3.35; Cu -0.10 -3.37 -4.27; Cu -0.09 1.57 -5.22; Cu 4.14 3.85 -0.10; Cu -0.45 -3.34 4.63; Cu -0.45 1.59 5.57; Cu 3.69 -2.01 4.09; Cu 4.03 -2.02 -3.77; Cu 4.03 0.49 -4.27; Cu -4.59 -0.64 3.68; Cu 3.68 0.52 4.63; Cu -4.23 -3.13 -2.83; Cu -2.17 2.96 -4.73; Cu -2.17 -4.50 -3.35; Cu 1.97 -2.30 -5.21; Cu 1.97 0.20 -5.72; Cu -6.20 -0.02 -0.10; Cu 1.62 -2.28 5.57; Cu 1.61 0.21 6.05; Cu -2.52 -4.50 3.69; Cu -4.57 -3.10 3.19; Cu -2.53 2.97 5.06; Cu 1.97 4.36 -4.27; Cu 5.87 2.34 1.34; Cu 1.62 4.39 4.63; Cu 6.07 2.39 -1.01; Cu 5.76 0.76 3.19; Cu -2.15 -1.18 -6.16; Cu 6.10 0.73 -2.81; Cu -6.36 -2.60 0.15; Cu 4.03 2.96 -4.73; Cu 3.67 2.98 5.07; Cu -6.34 -1.70 -2.30; Cu 1.98 2.68 -6.17; Cu -0.09 4.06 -5.72; Cu -2.52 -1.16 6.49; Cu -4.22 -2.30 -5.22; Cu -2.16 1.31 -6.64; Cu -4.22 0.20 -5.72; Cu -0.09 -2.55 -6.64; Cu -2.16 -3.67 -5.72; Cu -0.07 -0.08 -7.15; Cu 1.61 2.70 6.50; Cu -6.65 -1.66 2.54; Cu -0.45 4.08 6.05; Cu -0.46 -2.53 6.99; Cu 4.04 -1.18 -6.16; Cu -0.45 -0.06 7.48; Cu -2.52 -3.65 6.05; Cu 3.68 -1.16 6.49; Cu -2.52 1.34 6.99; Cu -4.57 -2.27 5.57; Cu -4.58 0.21 6.05; Cu 4.04 1.31 -6.64; Cu -6.29 -0.90 -4.74; Cu -0.08 2.37 -7.58; Cu -0.09 -5.04 -6.17; Cu 1.98 -1.49 -7.58; Cu 3.67 1.34 7.00; Cu 5.75 1.59 5.57; Cu 6.10 1.56 -5.22; Cu -0.45 -5.02 6.50; Cu 1.60 -1.45 7.94; Cu -0.46 2.41 7.94; Cu -2.14 3.78 -7.15; Cu -6.65 -0.89 5.06; Cu 1.97 1.04 -8.11; Cu 1.61 -3.92 7.48; Cu 1.60 1.06 8.43; Cu -2.12 -0.33 -8.52; Cu -4.21 -1.49 -7.58; Cu -2.16 -2.82 -8.11; Cu 7.82 1.86 4.11; Cu 4.06 3.78 -7.15; Cu 3.68 3.81 7.48; Cu 8.16 1.85 -3.79; Cu -0.07 -1.73 -9.03; Cu -4.22 1.04 -8.11; Cu -2.52 -0.32 8.86; Cu -2.53 -2.81 8.43; Cu -4.59 -1.45 7.94; Cu 5.74 -0.06 7.48; Cu 2.01 3.53 -8.52; Cu 4.07 -0.33 -8.52; Cu -0.09 4.90 -8.12; Cu -0.06 -4.19 -8.52; Cu -6.29 -2.55 -6.65; Cu -6.27 -0.08 -7.15; Cu -2.14 2.13 -9.03; Cu -0.47 -1.69 9.39; Cu 3.67 -0.32 8.86; Cu -4.59 1.06 8.43; Cu 1.61 3.54 8.86; Cu -0.07 0.68 -9.69; Cu -0.46 4.92 8.43; Cu -0.46 -4.18 8.86; Cu -2.54 2.17 9.39; Cu -0.45 0.75 9.93; Cu -6.65 -2.53 7.00; Cu 6.11 2.37 -7.58; Cu 1.99 -0.71 -9.86; Cu 5.73 2.41 7.94; Cu 4.05 2.13 -9.03; Cu 3.66 2.17 9.39; Cu -0.08 3.15 -9.86; Cu 1.99 -3.19 -9.69; Cu 1.58 -0.65 10.27; Cu 1.62 -3.12 9.93; Cu -4.20 -0.71 -9.86; Cu -0.48 3.22 10.27; Cu 1.99 2.01 -10.48; Cu -2.14 -1.85 -10.48; Cu -4.20 -3.19 -9.69; Cu -2.14 -4.57 -9.86; Cu 1.60 1.95 10.81; Cu -2.27 0.55 -10.86; Cu -6.27 -1.73 -9.03; Cu -2.53 -1.91 10.81; Cu -4.61 -0.65 10.27; Cu -0.21 -3.31 -10.86; Cu -4.58 -3.12 9.93; Cu 4.05 -1.85 -10.48; Cu 6.12 0.68 -9.69; Cu -2.53 0.53 11.19; Cu 5.75 0.75 9.93; Cu -2.55 -4.51 10.27; Cu 3.92 0.55 -10.86; Cu 3.66 -1.91 10.81; Cu -6.66 -1.69 9.39; Cu -0.47 -3.33 11.19; Cu 3.66 0.53 11.19; Cu 1.85 4.41 -10.86; Cu -0.08 -5.72 -10.48; Cu 1.56 0.22 -11.93; Cu -0.58 -0.93 12.06; Cu 1.59 4.39 11.19; Cu -0.43 1.64 -12.05; Cu 1.63 -2.22 -12.05; Cu -0.51 4.08 -11.93; Cu -2.65 2.93 12.06; Cu -2.57 -3.65 -11.93; Cu -4.64 0.22 -11.93; Cu 3.55 2.93 12.06; Cu -4.56 -2.22 -12.05; Cu 5.76 1.64 -12.05; Cu 7.79 1.95 10.81; Cu -6.78 -0.93 12.06"}, "run_times": ["relaxations with the learned potential PET-MAD, which propose the guest's sites, 3 runs (108 to 200 atoms): 117 to 219 s each on 16 vCPUs (AMD EPYC, Intel Xeon).", "r²SCAN relaxation, 4 runs (108 to 109 atoms): 87 to 290 s each on 8 vCPUs (AMD EPYC).", "r²SCAN single point, with a search for lower electronic states, in the DFT code (108 atoms): 354 s on 16 vCPUs (AMD EPYC).", "r²SCAN single point, with a search for lower electronic states, in the DFT code, 3 runs (108 to 200 atoms): 40 to 103 s each on one H200.", "PBEsol stresses of the perfect crystal, for its lattice, in the DFT code (1 atoms): 4 s on 16 vCPUs (AMD EPYC).", "PBEsol single point, with a search for lower electronic states, in the DFT code, 2 runs (108 atoms): 292 to 319 s each on 8 vCPUs (AMD EPYC).", "RPBE stresses of the perfect crystal, for its lattice, in the DFT code (1 atoms): 5 s on 16 vCPUs (AMD EPYC).", "RPBE single point, with a search for lower electronic states, in the DFT code, 2 runs (108 atoms): 348 to 466 s each on 8 vCPUs (AMD EPYC).", "r²SCAN relaxation, 10 runs (200 atoms): 135 to 716 s each on 16 vCPUs (AMD EPYC, Intel Xeon).", "r²SCAN relaxation, 6 runs (200 to 201 atoms): 13 to 16 s each on one H100.", "r²SCAN single point, with a search for lower electronic states, in the DFT code, 10 runs (200 to 201 atoms): 68 to 113 s each on one H100.", "PBEsol single point, with a search for lower electronic states, in the DFT code, 3 runs (200 atoms): 33 to 56 s each on one H100.", "PBEsol single point, with a search for lower electronic states, in the DFT code, 2 runs (200 atoms): 28 to 39 s each on one H200.", "RPBE single point, with a search for lower electronic states, in the DFT code, 3 runs (200 atoms): 34 to 44 s each on one H100.", "RPBE single point, with a search for lower electronic states, in the DFT code, 2 runs (200 atoms): 29 to 41 s each on one H200."]}